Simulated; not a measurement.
{"formula": "Rb3Fe2H9", "space_group": "P6_3/mmc", "property": "orbital make-up of the electronic states", "method": {"name": "r²SCAN, with Löwdin's projections of the states", "program": "our DFT code", "known_error": "In our tests on 61 crystals, our DFT code and VASP agreed within 0.05 eV on a centre and 1 point on a share nine times in ten, but another choice of orbitals often changes a share by 10 to 60% of itself, and typically moves a centre by 0.1 eV, or by 0.3 for an early metal's d and 0.7 for a metal's p."}, "notes": ["Our DFT code projects the states on free atoms' orbitals, made orthogonal by Löwdin's method, and our own script averages over energy, so counts and shares are approximate.", "A shell's centre is the mean energy of the middle 80% of its filled states, over all its element's atoms, and its marks are the means around their 10% and 90% points. Its count includes its share of the bonds, so a formally empty shell has one too.", "Energies are from the valence-band top, and states are counted down to −12 eV, or −17 for Rb 4p. A shell may have gaps between its marks, so its centre is a mean and needn't be a level. Weight in a distant band can pull a mark far out, and the centre too.", "The shares of the highest filled and the lowest empty state are means over any states that are degenerate with them. Those within 0.3 eV can differ, since a flatter band nearby can outweigh that state.", "The rest of the states lies in shells that aren't named, such as most elements' outer s, or in no orbital, as between the atoms. Most metals' empty p shells aren't projected on, so their neighbours' counts and shares take in part of that weight.", "These states are calculated without spin–orbit coupling, which would split Rb 4p.", "The remaining notes are on the crystal's structure and ground state.", "r²SCAN can choose the wrong magnetic order, or give one to a crystal that really has none."], "caution": "The crystal's structure or ground state is in some doubt; see the notes after the results.", "structure": {"cell": {"a": 5.94, "c": 13.989}, "sites": [["Rb", "2b", 0, 0, 0.25], ["Rb", "4f", "1/3", "2/3", 0.0835], ["Fe", "4f", "1/3", "2/3", 0.6738], ["H", "6h", 0.5379, 0.0758, 0.25], ["H", "12k", 0.2123, 0.4246, 0.607]], "relaxed_in": "r²SCAN", "starting_structure": "a guess, made by putting other elements into another crystal's structure, and relaxing or resizing it with learned potentials"}, "values": {"filled_shells": {"Rb 4p": {"electrons_per_atom": 6.0, "centre_eV": -11.38, "lower_mark_eV": -11.6, "upper_mark_eV": -11.2}, "Fe 3d": {"electrons_per_atom": 6.8, "centre_eV": -1.99, "lower_mark_eV": -4.5, "upper_mark_eV": -0.3}, "H 1s": {"electrons_per_atom": 1.3, "centre_eV": -3.52, "lower_mark_eV": -5.9, "upper_mark_eV": -2.6}}, "shares_within_0.3_eV_of_the_valence_band_top_percent": {"Fe 3d": 93, "H 1s": 3, "the rest": 4}, "shares_within_0.3_eV_of_the_conduction_band_bottom_percent": {"Fe 3d": 94, "H 1s": 1, "the rest": 5}, "shares_of_the_highest_filled_state_percent": {"Fe 3d": 96, "H 1s": 2, "the rest": 2}, "shares_of_the_lowest_empty_state_percent": {"Fe 3d": 94, "H 1s": 1, "the rest": 6}}, "ground_state": {"method": "r²SCAN", "program": "our DFT code", "energy_above_hull_meV_per_atom": 0, "magnetic_order": "antiferromagnetic", "kind_of_order_is_decided_in_this_method": false}, "notes_on_the_results": {"notes": ["The highest energy at which Rb 4p holds most of the states is −11.13 eV, and the next band begins 3.90 eV above that.", "The remaining notes are on the crystal's structure and ground state.", "The magnetic order is undecided, since the lowest states are too close to rank with confidence.", "In its magnetic order, a distortion shifts atoms by up to 0.06 Å, which is averaged out in the structure that is given.", "Without a U, the gap in r²SCAN of a compound with moments on an open d shell can be several times too narrow."]}, "run_times": {"this_property": ["Our DFT code, r²SCAN single point with density of states (56 atoms, 45 k-points, 240-point k-mesh for the density of states, spin-polarised): 4.2 min on 16 vCPUs (AMD EPYC)."]}}